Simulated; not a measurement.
{"property": "local vibrational modes of a defect", "host": "3C-SiC", "formula": "SiC", "defect": "B on a site of C paired with P on a site of Si", "symbol": "B_C–P_Si", "charge": "0", "space_group_of_the_host": "F-43m", "series": ["Local modes of B on a site of C paired with another defect, in 3C-SiC", "Local modes of B_C–P_Si in 3C-SiC, by charge", "Local modes of B_C–P_Si(0) across hosts"], "method": "Every value is calculated by DFT, and not measured, in the plane-wave PAW program VASP 6.6.1, and is in the meta-GGA r²SCAN unless it's under another method's name. The cell has 90 sites, on the lattice of r²SCAN in our DFT code, with one mean-value k-point, a cutoff of 500 eV and the PAW files B_GW, C_GW_new, P_GW and Si. Each run began with a rough one in PBEsol. The form and spin that it starts from were the lowest at this charge in HSE06, in a search of many sites, shapes and spins in our DFT code, on an earlier build, in which this charge is stable for some Fermi levels. That leaves out states whose carrier spreads into the host's bands. Such a search misses a lower form in about 4% of cases. r²SCAN relaxed that start, and moved each light atom (P#2 and B#1) by ±0.02 Å along three axes. The other force constants began as the perfect supercell's in r²SCAN, with guessed springs for new bonds. Those that a local mode needs were then calculated, by further moves along it, until at least 95% of it lay along calculated moves. That analysis is by our own code. To compare methods, the screened hybrid HSE06 and the GGAs PBEsol and RPBE were each set to relax the defect in that cell, and to move one light atom there along its stiffest axis. All keep that one lattice. Each method's own would change its values. There is no dispersion term, spin–orbit coupling, temperature or zero-point expansion of the lattice.", "lab_check": "For modes of heavier atoms, r²SCAN passed a check against 45 measured lines in semiconductors, with none in an oxide. It found no mode for one. Its harmonic values of the rest were 2.0% off on average and 9% at worst, and its changes between defects in one host were 8% off, with the right sign in 269 of the 270 that were over 3%. HSE06 was about 2% off, and PBEsol and RPBE 3 to 4% too low. Over both H and heavier atoms, 45 isotope shifts were 4.6% off. Most of the measured lines were read in abstracts, reviews and tables, and no mode in a gap of the host's bands was among them.", "known_error": "In 95 defects in oxides, nitrides and other crystals with wide gaps, a cell of about twice this size changed local modes by 0.5% on average and 2.6% at most, but for one that relaxed otherwise. A 2×2×2 k-mesh changed those of about 120 defects by 0.2% on average and 3% at most. Harder PAW files at 950 eV changed 115 defects' modes by 0.5% on average and 7% at most. Moving every atom changed three defects' by at most 0.2%. A mode near a band's edge can count as local in one cell and not in another, and one can be missed if it's weakly localised, above all in a gap, or if it lies mostly on a displaced neighbour. Under 1,000 cm⁻¹ HSE06's values, which come from its forces, are now and then rough. ", "definitions": "A local mode here lies outside the perfect crystal's phonon bands (over 1% above their top, or in a gap and 2.5% clear of them), and has at least 30% of its kinetic energy on the light atoms and their neighbours. The defect's other atoms may have modes of their own, which are given apart, and only where they were calculated and lie over 2% above the bands. The point group is that of the atoms within about 3 Å of the defect, to 0.05 Å. Modes that it makes degenerate are given as one, at their mean, since the cell's shape and its k-points can split them, and can lower the point group too. Wavenumbers are harmonic unless they're called anharmonic, and are for each element's commonest isotope. Whether a mode shows in infrared absorption or Raman scattering isn't calculated. A light atom's force constants and own wavenumbers are with every other atom held, along its three principal axes, and aren't lines of a spectrum. Its quartiles are those of the wavenumbers among which its kinetic energy along that axis is shared once all atoms move. Inside the host's bands these are rough, since they rest mostly on the perfect crystal's force constants, and are no sharp lines. A small v is a vacancy.", "structure_in_r²SCAN": {"shape": "One B lies on a 4-fold site of C, with 1 P at 1.85 Å and 3 Si at 1.94 Å. One P lies on a 4-fold site of Si, with 3 C at 1.84 Å and 1 B at 1.85 Å. Those two atoms are 1.85 Å apart.", "point_group": "C3v", "atoms_Å": {"B#1": "0.000 0.000 0.000", "P#2": "1.067 1.066 -1.066", "C#3": "2.132 2.132 -0.008", "C#4": "0.008 2.131 -2.131", "C#5": "2.132 0.007 -2.132", "Si#6": "-1.138 1.083 1.139", "Si#7": "-1.137 -1.138 -1.083", "Si#8": "1.083 -1.138 1.139"}, "largest_force_left_eV/Å": 0.003}, "electrons_in_r²SCAN": {"net_spin_μB": 0, "least_gap_within_one_spin_at_the_k_point_eV": 2.5, "energies_of_other_net_spins_above_it_unrelaxed_eV": {"2 μB": 2.51}}, "top_of_the_host's_phonon_bands_in_r²SCAN": "965 cm⁻¹, from the force constants of a perfect cell of 216 sites. Those lack the long-range field of the longest longitudinal optical waves, which may lie higher, or in a gap. Without that field a gap among the optical bands can also close, and a mode in it then isn't listed.", "local_modes": "In r²SCAN none was found about P#2 and B#1, whose motion is shared among the host's own modes, or only weakly localised.", "light_atoms_in_r²SCAN": [{"atom": "P#2", "neighbours_Å": {"C#5": 1.841, "C#3": 1.841, "C#4": 1.841, "B#1": 1.847}, "principal_axes": [{"axis": "-0.59 -0.57 0.57", "force_constant_eV/Å²": 31.8, "own_wavenumber_cm⁻¹": 528, "quartiles_cm⁻¹": [340, 410, 590]}, {"axis": "-0.33 0.82 0.48", "force_constant_eV/Å²": 27.3, "own_wavenumber_cm⁻¹": 490, "quartiles_cm⁻¹": [340, 420, 560]}, {"axis": "-0.74 0.09 -0.67", "force_constant_eV/Å²": 27.3, "own_wavenumber_cm⁻¹": 490, "quartiles_cm⁻¹": [340, 410, 560]}]}, {"atom": "B#1", "neighbours_Å": {"P#2": 1.847, "Si#7": 1.94, "Si#6": 1.94, "Si#8": 1.94}, "principal_axes": [{"axis": "-0.61 -0.56 0.55", "force_constant_eV/Å²": 27.0, "own_wavenumber_cm⁻¹": 817, "quartiles_cm⁻¹": [820, 880, 920]}, {"axis": "0.14 0.61 0.78", "force_constant_eV/Å²": 25.2, "own_wavenumber_cm⁻¹": 788, "quartiles_cm⁻¹": [790, 810, 880]}, {"axis": "-0.78 0.56 -0.30", "force_constant_eV/Å²": 25.1, "own_wavenumber_cm⁻¹": 787, "quartiles_cm⁻¹": [780, 810, 870]}]}], "own_wavenumber_of_B#1_along_its_stiffest_axis": {"by_method_cm⁻¹": {"r²SCAN": 817, "HSE06": 823, "PBEsol": 810, "RPBE": 813}, "methods'_range_as_%_of_their_mean": 1.6}, "bonds_by_method_Å": {"mean from P#2 to C#5, C#3 and C#4": {"r²SCAN": 1.841, "HSE06": 1.837, "PBEsol": 1.838, "RPBE": 1.841}, "B#1–P#2": {"r²SCAN": 1.847, "HSE06": 1.849, "PBEsol": 1.845, "RPBE": 1.847}}, "host_crystal": {"primitive_cell_Å": ["2.1783 -2.1783 0.0000", "-2.1783 0.0000 -2.1783", "2.1783 2.1783 0.0000"], "supercell_matrices": {"90 sites": [[1, 2, 4], [-1, 3, 1], [-4, -3, -2]]}}, "run_times": ["r²SCAN relaxation, force constants and local modes, in VASP, in the small cell (90 atoms): 3,094 s on 16 vCPUs (AMD EPYC).", "HSE06 relaxation and displacements, in VASP, in the small cell (90 atoms): 565 s on 16 vCPUs (AMD EPYC).", "PBEsol relaxation and displacements, in VASP, in the small cell (90 atoms): 167 s on 16 vCPUs (AMD EPYC).", "RPBE relaxation and displacements, in VASP, in the small cell (90 atoms): 125 s on 16 vCPUs (AMD EPYC).", "r²SCAN single point at another spin, in VASP, in the small cell (90 atoms): 102 s on 16 vCPUs (AMD EPYC)."]}